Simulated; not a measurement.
{"material": "Pm-3m LuMg(110) on P6₃/mmc Li₃P(0001)", "family": "metals on semiconductors and insulators", "design": {"substrate": "Li3P", "film": "LuMg", "fit": 1}, "method": "One abrupt interface between two stoichiometric slabs in vacuum, at 0 K, with the film strained to the substrate. Indices are on the axes of each space group's standard setting. Each crystal was relaxed beforehand in r²SCAN+rVV10 in VASP. The learned potential PET-MAD ranked its faces and endings, and with D3 chose the arrangement, and but for magnetic metals and some other magnets set the film's thinning and inner displacements and each slab's far face, which DFT holds as they are. r²SCAN+rVV10 in our DFT code (PAW, 480 eV, dipole correction) relaxed up to 6 Å on each side of the interface, and the same atoms of each slab alone, for up to three pairs of endings. The values are those of the pair with the highest work of separation less the cost of its two cuts, which is the potential's less what the bare slabs gain in DFT. Band edges are those of the unstrained bulk crystals in HSE06, plus any spin–orbit shift from r²SCAN in VASP, lined up by the atoms' potentials in each slab's middle, and followed to the interface along any field there.", "check_against_measurements": {"summary": "The barriers were compared with published measurements on 249 pairs, whatever face was measured and with a pair's two barriers related by its measured gap, and were 0.45 eV off for electrons and 0.53 for holes (root mean square), with the largest misses on wide gaps. Their differences between two substrates under one metal beat predicting none, though for electrons only narrowly without the gaps of over 5 eV, but those between two metals on one substrate didn't: they were 0.44 eV off against 0.38, though 70% of those measured at 0.2 eV or more had the right sign. The works were compared with those of 62 pairs, mostly from liquid drops on ceramics or glass and then raised by 28% (the median by which the solid metals' calculated surface energies exceed their liquids' measured surface tensions), and were 0.76 J/m² too high on average, most of all on nitrides, SiC and diamond, and their differences were worse than predicting none (1.04 against 0.54 J/m²). The dipole is unchecked. Where two metals' barriers were calculated to differ by 0.65 eV or more, the measured difference was typically a third of that, so a ranking of metals is the calculation's, and may not hold in real contacts. The 25 electron barriers that were calculated at 0.6 eV or less, with 1.5 eV or more for holes, were 0.5 eV too low on average. About a fifth of the library was added after this comparison: most of its magnets, ordered alloys and semimetals, every crystal of over 24 atoms, and those with Pr, Nd or a noble gas. Eleven electron barriers with those metals, seven of them Cr's, were then 0.77 eV off, or 0.43 without Cr on BN, which was 2.2 eV too low. Three more were stopped unfinished.", "properties": {"electron barrier": {"bar": "missed, with an error in a change of substrate of 0.63 eV, against a bar of 0.40 and 1.31 for predicting no change", "least_change_taken_as_resolved": "0.65 eV"}, "hole barrier": {"bar": "missed, with an error in a change of substrate of 0.80 eV, against a bar of 0.40 and 1.71 for predicting no change", "least_change_taken_as_resolved": "0.8 eV"}}, "failed": {"a barrier's change between two metals on one substrate": "an error of 0.44 eV, against a bar of 0.40 and 0.38 for predicting no change", "work of separation": "an error in a change of 1.04 J/m², against a bar of 0.45 and 0.54 for predicting no change"}}, "known_limit": "Against measurements of liquid metals on crystals with a gap, this method's works of separation did worse than predicting no change. They are those of ideal, clean faces, and can be many times the measured ones, above all on diamond, SiC and nitrides. Where our DFT code holds a lanthanide's 4f shell in the core, it uses pslibrary's PAW files with an added f projector. That projector was set by agreement with VASP, so a repeat in VASP isn't wholly independent.", "warnings": ["The 4f electrons of Lu are held in the core, as for a trivalent atom, by pslibrary's PAW files with an added f projector that was set by agreement with VASP.", "Nothing tests how far the two crystals would react in time, or whether this interface could be grown. Other faces, endings or oxygen contents can give very different values."], "caution": "Some of these results are doubtful; see the notes after them.", "substrate": {"formula": "Li3P", "space_group": "P6_3/mmc", "lattice_lengths_A": [4.221, 4.221, 7.534], "face": "(0001)", "cells_in_the_ending": 1, "outer_planes_before_relaxing": "Li, LiP at 1.3 Å, Li at 2.5 Å", "on_the_relaxed_bare_face": "each element's outermost atom lies at a depth of 0.0 Å for Li and 1.1 Å for P", "hse06_gap_eV": 1.28, "r2scan_rvv10_gap_without_spin_orbit_coupling_eV": 1.05, "spin_orbit_coupling_included": false, "bare_ionisation_energy_eV": 3.4, "bare_electron_affinity_eV": 2.11}, "film": {"formula": "LuMg", "space_group": "Pm-3m", "lattice_lengths_A": [3.71, 3.71, 3.71], "face": "(110)", "cells_in_the_ending": 1, "outer_planes_before_relaxing": "LuMg, LuMg at 2.6 Å", "on_the_relaxed_bare_face": "each element's outermost atom lies at a depth of 0.0 Å for Mg and 0.3 Å for Lu", "note": "The lattice lengths are the unstrained crystal's, and the bare levels the strained film's.", "bare_work_function_eV": 3.91}, "fit": "4 cells of LuMg(110) on 5 of Li₃P(0001), with [001] along [1-100], in 77.2 Å² and 160 atoms; the film is strained by +0.6% and −1.5% in the plane and +0.6% along its normal", "values": {"electron_barrier_eV": -0.27, "hole_barrier_eV": 1.56, "work_of_separation_J_per_m2": 0.82, "shortest_distance_across_A": 2.75, "interface_dipole_eV": 2.07}, "standard_errors": {"electron_barrier_eV": 0.27, "hole_barrier_eV": 0.27, "interface_dipole_eV": 0.27}, "definitions": {"electron_barrier_eV": "The substrate's conduction edge less the Fermi level.", "hole_barrier_eV": "The Fermi level less the substrate's valence edge.", "work_of_separation_J_per_m2": "The energy to part the interface into two relaxed slabs, with the film still strained.", "shortest_distance_across_A": "The shortest distance between an atom of the substrate and one of the film.", "interface_dipole_eV": "How far joining raises the film's levels against the substrate's, from where a common vacuum level puts them.", "standard_errors": "Rough allowances for tied endings, a field in a slab, charge in r²SCAN's bands or a semimetal's gap on the k-mesh. They aren't statistical, and leave out the method's own error."}, "search": ["the learned potential PET-MAD, with D3's dispersion, relaxed 32 placings, and has a work of separation of 1.15 J/m² for this one", "Li₃P ends, before relaxing and in one cell of its face, in Li, LiP at 1.3 Å, Li at 2.5 Å", "LuMg ends, before relaxing and in one cell of its face, in LuMg, LuMg at 2.6 Å"], "other_endings": [], "bonding": "shortest distance across 2.75 Å (Lu–P, the film's atom first); contacts within 1.17 times their covalent radii and 0.7 Å of both atoms' shortest: Lu–P 5.2 per nm² at 2.75–2.76 Å, Mg–Li 6.5 per nm² at 2.77–3.06 Å, Mg–P 2.6 per nm² at 2.83–2.88 Å, Lu–Li 7.8 per nm² at 3.02–3.43 Å", "structure": {"cell_A": [[0.0, 7.311, 0.0], [-10.553, -3.656, 0.0], [0.0, 0.0, 48.0]], "symbols": "Li Li P Li Li Li P Li Li Li P Li Li Li P Li Li Li P Li Li Li P Li Li Li P Li Li Li P Li Li Li P Li Li Li P Li Li Li P Li Li Li P Li Li Li P Li Li Li P Li Li Li P Li Li Li P Li Li Li P Li Li Li P Li Li Li P Li Li Li P Li Li Li P Li Li Li P Li Li Li P Li Li Li P Li Li Li P Li Li Li P Li Li Li P Li Li Li P Li Li Li P Li Li Li P Li Lu Mg Lu Mg Lu Mg Lu Mg Lu Mg Lu Mg Lu Mg Lu Mg Lu Mg Lu Mg Lu Mg Lu Mg Lu Mg Lu Mg Lu Mg Lu Mg Lu Mg Lu Mg Lu Mg Lu Mg", "substrate_atoms": 120, "positions_from_the_learned_potential_A": [[-6.33, 1.22, 6.89], [-8.44, -0.0, 8.13], [-8.44, 2.44, 8.02], [-6.33, 1.22, 9.31], [-8.44, 2.44, 10.55], [-8.44, 0.0, 11.78], [-6.33, 1.22, 11.78], [-8.44, 2.44, 13.04], [-6.33, 1.22, 14.3], [-8.44, 0.0, 15.55], [-8.44, 2.44, 15.55], [-6.33, 1.22, 16.8], [-8.44, 2.44, 18.07], [-8.44, 0.0, 19.32], [-6.33, 1.22, 19.32], [-8.44, 2.44, 20.57], [-6.33, 1.22, 21.83], [-8.45, 0.01, 23.07], [-8.45, 2.46, 23.13], [-6.33, 1.32, 24.23], [-8.43, 2.01, 25.54], [-8.58, -0.3, 27.03], [-6.34, 1.2, 26.75], [-8.41, 1.94, 28.17], [-2.11, 1.22, 6.89], [-4.22, -0.0, 8.13], [-4.22, 2.44, 8.02], [-2.11, 1.22, 9.31], [-4.22, 2.44, 10.55], [-4.22, 0.0, 11.78], [-2.11, 1.22, 11.78], [-4.22, 2.44, 13.04], [-2.11, 1.22, 14.3], [-4.22, 0.0, 15.55], [-4.22, 2.44, 15.55], [-2.11, 1.22, 16.8], [-4.22, 2.44, 18.07], [-4.22, 0.0, 19.32], [-2.11, 1.22, 19.32], [-4.22, 2.44, 20.57], [-2.11, 1.22, 21.83], [-4.22, 0.0, 23.06], [-4.22, 2.45, 23.12], [-2.12, 1.21, 24.26], [-4.23, 2.03, 25.55], [-4.13, -0.29, 27.09], [-2.12, 1.27, 26.84], [-4.3, 1.93, 28.18], [-4.22, 4.88, 6.89], [-6.33, 3.66, 8.13], [-6.33, -1.22, 8.02], [-4.22, 4.87, 9.31], [-6.33, -1.22, 10.55], [-6.33, 3.66, 11.78], [-4.22, 4.87, 11.78], [-6.33, -1.22, 13.04], [-4.22, 4.87, 14.3], [-6.33, 3.66, 15.55], [-6.33, -1.22, 15.55], [-4.22, 4.87, 16.8], [-6.33, -1.22, 18.07], [-6.33, 3.66, 19.32], [-4.22, 4.87, 19.32], [-6.33, -1.22, 20.57], [-4.22, 4.87, 21.83], [-6.34, 3.66, 23.07], [-6.34, -1.23, 23.16], [-4.16, 4.83, 24.23], [-6.32, -0.9, 25.51], [-6.37, 3.7, 27.63], [-4.3, 4.98, 28.56], [-6.38, -0.61, 28.47], [-8.44, -2.44, 6.89], [-0.0, 7.31, 8.13], [-0.0, 2.44, 8.02], [-8.44, -2.44, 9.31], [-0.0, 2.44, 10.55], [0.0, 0.0, 11.78], [-8.44, -2.44, 11.78], [0.0, 2.44, 13.04], [-8.44, -2.44, 14.3], [0.0, 0.0, 15.55], [0.0, 2.44, 15.55], [-8.44, -2.44, 16.8], [0.0, 2.44, 18.07], [0.0, 0.0, 19.32], [-8.44, -2.44, 19.32], [0.0, 2.44, 20.57], [-8.44, -2.44, 21.83], [-0.02, 0.0, 23.03], [-10.55, -1.22, 23.15], [-8.51, -2.46, 24.24], [-0.54, 2.77, 25.56], [-10.28, -3.45, 27.12], [-8.48, -2.33, 28.52], [-0.35, 2.66, 28.23], [-10.55, 1.22, 6.89], [-2.11, 3.66, 8.13], [-2.11, 6.09, 8.02], [-0.0, 4.87, 9.31], [-2.11, 6.09, 10.55], [-2.11, 3.66, 11.78], [0.0, 4.87, 11.78], [-2.11, 6.09, 13.04], [0.0, 4.87, 14.3], [-2.11, 3.66, 15.55], [-2.11, 6.09, 15.55], [0.0, 4.87, 16.8], [-2.11, 6.09, 18.07], [-2.11, 3.66, 19.32], [0.0, 4.87, 19.32], [-2.11, 6.09, 20.57], [0.0, 4.87, 21.83], [-2.1, 3.65, 23.01], [-2.12, 6.08, 23.15], [-10.55, 1.25, 24.26], [-1.71, 6.34, 25.58], [-2.38, 3.86, 27.37], [-0.02, 4.93, 26.87], [-1.7, 6.48, 28.3], [-9.07, -0.46, 40.87], [-6.43, 5.02, 41.11], [-6.42, -0.46, 38.48], [-9.06, -2.29, 38.34], [-9.06, -0.46, 35.8], [-6.42, 5.03, 35.8], [-6.43, -0.51, 33.11], [-9.07, -2.28, 33.26], [-8.94, -0.51, 30.65], [-6.43, 4.83, 30.47], [-3.79, -0.46, 40.87], [-1.16, 5.02, 41.11], [-1.15, 6.85, 38.48], [-3.78, 5.02, 38.34], [-3.78, -0.46, 35.8], [-1.14, 5.03, 35.8], [-1.17, 6.83, 33.15], [-3.78, 5.03, 33.29], [-3.88, -0.52, 30.68], [-1.01, 4.92, 30.61], [-9.07, 3.2, 40.87], [-6.43, 1.37, 41.11], [-6.42, 3.2, 38.48], [-9.06, 1.37, 38.34], [-9.06, 3.2, 35.8], [-6.42, 1.37, 35.8], [-6.43, 3.22, 33.17], [-9.05, 1.37, 33.21], [-9.13, 3.32, 30.69], [-6.42, 1.49, 30.55], [-3.79, 3.2, 40.87], [-1.16, 1.37, 41.11], [-1.15, 3.2, 38.48], [-3.78, 1.37, 38.34], [-3.78, 3.2, 35.8], [-1.14, 1.37, 35.8], [-1.12, 3.18, 33.18], [-3.79, 1.36, 33.23], [-3.76, 3.33, 30.75], [-1.31, 1.37, 30.62]], "relaxed_positions_A": [[-6.33, 1.22, 6.89], [-8.44, -0.0, 8.13], [-8.44, 2.44, 8.02], [-6.33, 1.22, 9.31], [-8.44, 2.44, 10.55], [-8.44, 0.0, 11.78], [-6.33, 1.22, 11.78], [-8.44, 2.44, 13.04], [-6.33, 1.22, 14.3], [-8.44, 0.0, 15.55], [-8.44, 2.44, 15.55], [-6.33, 1.22, 16.8], [-8.44, 2.44, 18.07], [-8.44, 0.0, 19.32], [-6.33, 1.22, 19.32], [-8.44, 2.44, 20.57], [-6.33, 1.22, 21.83], [-8.44, -0.0, 23.15], [-8.45, 2.45, 23.1], [-6.33, 1.28, 24.26], [-8.42, 2.06, 25.59], [-8.55, -0.36, 27.07], [-6.34, 1.15, 26.74], [-8.42, 1.88, 28.23], [-2.11, 1.22, 6.89], [-4.22, -0.0, 8.13], [-4.22, 2.44, 8.02], [-2.11, 1.22, 9.31], [-4.22, 2.44, 10.55], [-4.22, 0.0, 11.78], [-2.11, 1.22, 11.78], [-4.22, 2.44, 13.04], [-2.11, 1.22, 14.3], [-4.22, 0.0, 15.55], [-4.22, 2.44, 15.55], [-2.11, 1.22, 16.8], [-4.22, 2.44, 18.07], [-4.22, 0.0, 19.32], [-2.11, 1.22, 19.32], [-4.22, 2.44, 20.57], [-2.11, 1.22, 21.83], [-4.22, -0.01, 23.15], [-4.22, 2.45, 23.1], [-2.12, 1.23, 24.28], [-4.24, 2.06, 25.6], [-4.15, -0.36, 27.09], [-2.1, 1.27, 26.82], [-4.26, 1.87, 28.25], [-4.22, 4.88, 6.89], [-6.33, 3.66, 8.13], [-6.33, -1.22, 8.02], [-4.22, 4.87, 9.31], [-6.33, -1.22, 10.55], [-6.33, 3.66, 11.78], [-4.22, 4.87, 11.78], [-6.33, -1.22, 13.04], [-4.22, 4.87, 14.3], [-6.33, 3.66, 15.55], [-6.33, -1.22, 15.55], [-4.22, 4.87, 16.8], [-6.33, -1.22, 18.07], [-6.33, 3.66, 19.32], [-4.22, 4.87, 19.32], [-6.33, -1.22, 20.57], [-4.22, 4.87, 21.83], [-6.34, 3.67, 23.15], [-6.33, -1.23, 23.09], [-4.15, 4.85, 24.29], [-6.34, -1.01, 25.52], [-6.35, 3.7, 27.8], [-4.19, 5.01, 28.78], [-6.36, -0.58, 28.53], [-8.44, -2.44, 6.89], [-0.0, 7.31, 8.13], [-0.0, 2.44, 8.02], [-8.44, -2.44, 9.31], [-0.0, 2.44, 10.55], [0.0, 0.0, 11.78], [-8.44, -2.44, 11.78], [0.0, 2.44, 13.04], [-8.44, -2.44, 14.3], [0.0, 0.0, 15.55], [0.0, 2.44, 15.55], [-8.44, -2.44, 16.8], [0.0, 2.44, 18.07], [0.0, 0.0, 19.32], [-8.44, -2.44, 19.32], [0.0, 2.44, 20.57], [-8.44, -2.44, 21.83], [-0.01, 0.01, 23.07], [-10.56, -1.21, 23.08], [-8.52, -2.46, 24.3], [-0.43, 2.71, 25.58], [-10.25, -3.46, 27.2], [-8.55, -2.3, 28.76], [-0.31, 2.71, 28.27], [-10.55, 1.22, 6.89], [-2.11, 3.66, 8.13], [-2.11, 6.09, 8.02], [-0.0, 4.87, 9.31], [-2.11, 6.09, 10.55], [-2.11, 3.66, 11.78], [0.0, 4.87, 11.78], [-2.11, 6.09, 13.04], [0.0, 4.87, 14.3], [-2.11, 3.66, 15.55], [-2.11, 6.09, 15.55], [0.0, 4.87, 16.8], [-2.11, 6.09, 18.07], [-2.11, 3.66, 19.32], [0.0, 4.87, 19.32], [-2.11, 6.09, 20.57], [0.0, 4.87, 21.83], [-2.1, 3.66, 23.06], [-2.11, 6.1, 23.09], [-10.55, 1.25, 24.29], [-1.73, 6.33, 25.6], [-2.41, 3.86, 27.33], [-0.02, 4.92, 26.85], [-1.81, 6.48, 28.31], [-9.07, -0.46, 41.04], [-6.43, 5.02, 41.28], [-6.43, -0.46, 38.65], [-9.06, -2.29, 38.51], [-9.06, -0.46, 35.97], [-6.42, 5.03, 35.97], [-6.42, -0.5, 33.25], [-9.08, -2.29, 33.4], [-8.94, -0.48, 30.8], [-6.42, 4.9, 30.61], [-3.79, -0.46, 41.04], [-1.16, 5.02, 41.28], [-1.15, 6.85, 38.65], [-3.78, 5.02, 38.51], [-3.78, -0.46, 35.97], [-1.14, 5.03, 35.97], [-1.15, 6.84, 33.24], [-3.75, 5.03, 33.42], [-3.86, -0.48, 30.82], [-1.06, 4.96, 30.65], [-9.07, 3.2, 41.04], [-6.43, 1.37, 41.28], [-6.43, 3.2, 38.65], [-9.06, 1.37, 38.51], [-9.06, 3.2, 35.97], [-6.42, 1.37, 35.97], [-6.41, 3.22, 33.32], [-9.05, 1.37, 33.37], [-9.08, 3.28, 30.82], [-6.41, 1.48, 30.63], [-3.79, 3.2, 41.04], [-1.16, 1.37, 41.28], [-1.15, 3.2, 38.65], [-3.78, 1.37, 38.51], [-3.78, 3.2, 35.97], [-1.14, 1.37, 35.97], [-1.13, 3.18, 33.26], [-3.77, 1.37, 33.39], [-3.77, 3.28, 30.87], [-1.25, 1.36, 30.65]], "largest_force_eV_per_A": 0.039}, "notes_on_the_results": {"warnings": ["The Fermi level has reached r²SCAN's own conduction band, whose carriers hold it back, so the barriers are less sure. The edges are read just behind the relaxed atoms.", "A negative barrier's size isn't reliable, since the edges were corrected after the charge had settled, and the k-mesh misses the band's extremum. It means that there is little or no barrier, and that the other is about the gap.", "The joined cell has rearranged, moving an atom of P in Li₃P by 1.9 Å, and another search could end elsewhere.", "The crystals have begun to react or mix, and the values include that. These atoms have lost at least half of their shortest bonds to their own crystal, and are bonded to the other: 2 P of Li₃P (from Li to Lu)."]}, "run_times": ["structure search with the learned potential PET-MAD and D3 (160 atoms): 212 s on 16 vCPUs (AMD EPYC).", "r²SCAN+rVV10 potentials and edges of a bulk crystal in our DFT code (8 atoms): 4 s on 16 vCPUs (AMD EPYC).", "HSE06 band edges of a bulk crystal in our DFT code (8 atoms): 5 s on 16 vCPUs (AMD EPYC).", "r²SCAN+rVV10 relaxation of a slab in our DFT code, 2 runs (40 to 160 atoms): 103 to 1,020 s each on 16 vCPUs (AMD EPYC).", "r²SCAN+rVV10 single point of a slab in our DFT code, 2 runs (40 to 160 atoms): 65 to 1,810 s each on 16 vCPUs (AMD EPYC).", "r²SCAN+rVV10 relaxation of a slab in our DFT code (120 atoms): 44 s on 16 vCPUs (AMD EPYC).", "r²SCAN+rVV10 single point of a slab in our DFT code (120 atoms): 84 s on 16 vCPUs (AMD EPYC)."]}